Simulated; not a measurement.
{"property": "how strain changes a point defect's energies", "host": "zinc-blende InP", "formula": "InP", "defect": "Ga on a site of P", "symbol": "Ga_P", "method": "Plane-wave PAW DFT, in a supercell of 256 sites with one k-point away from Γ, Gaussian smearing of 0.01 eV and no symmetry, at 0 K and without vibrations, dispersion or spin–orbit coupling. Each charge starts from its own lowest site, structure and spin, which a search of many sites, rebonded shapes and random moves had found in r²SCAN and HSE06, without strain and with an older build. Other low shapes or spins were tried again here, and any that came lower was taken. HSE06 relaxed the atoms to 0.005 eV/Å without strain, and to 0.01 at each strain of the series. DD-r²SCAN and r²SCAN each moved the atoms again, without strain. Each method has its own lattice and elastic constants, and its cutoff's middle is 390 eV in HSE06, 450 eV in DD-r²SCAN and 450 eV in r²SCAN. DD-r²SCAN is a dielectric-dependent global hybrid on r²SCAN, whose 10.3% of exact exchange is the inverse of r²SCAN's optical permittivity. Each relaxed cell was searched for lower electronic states, with an open shell's net spin held. A strained one starts from the unstrained structure and magnetic order, so another form may come lower under strain. Dipoles come from the stress less the perfect supercell's, averaged over the defect's own symmetry. Charged formation energies have Kumagai and Oba's correction, with r²SCAN's static permittivity and its slope in the strain. Their dipoles take the band edge's own slope, in place of the program's estimated offset.", "known_error": "Against measurements, and as a share of their mean size, HSE06 missed the volumes of 12 dopants in Si, Ge, GaAs and diamond by 20% on average, the pressure shifts of 16 levels in Si, Ge, GaAs and InP by 19%, and the traceless dipoles of 6 defects in Si and diamond by 26%, with every clear sign right. Most of those levels' shifts are largely the band's own. No other host was checked, and so no oxide or nitride.", "definitions": "Strain and stress are positive in tension. The conventional cell's a lies along x and its b in the plane of x and y, and tensors are listed as xx, yy, zz, yz, xz and xy. The elastic dipole is minus the formation energy's slope in the strain, with the atoms' chemical potentials fixed. The relaxation volume is that energy's slope in the pressure, where 1 Å³ is 6.24 meV/GPa. It's the crystal's change of volume at a fixed number of sites. An atom's listed neighbours are only its nearest, and may leave out bonds that are over about a tenth longer. A charged defect's values depend on where its electrons go, and have the Fermi level tied to the valence band's top unless they name the conduction band. Where a strain splits either edge, dipoles and slopes take its mean, while the series takes the highest valence state and the lowest conduction one. Under biaxial strain the crystal is a film on the named plane with a free face, and under uniaxial stress a bar along the named direction with free sides, both by linear elasticity. Planes or directions that are alike in HSE06 are listed apart where another method tells them apart. They may be alike only by chance. Otherwise that method's state has less symmetry, or a slight distortion was averaged away in HSE06, and then which of them is singled out is arbitrary. Slopes are for the printed orientation under each equivalent plane or direction. The series takes at each sign the one that lowers the energy most, as if the defect could turn. Each charge is oriented and turned by itself, so the difference of two charges' printed slopes needn't be a level's.", "notes": ["At the charge +1: The search met a lower arrangement of the same atoms, as another defect or with the host rebuilt, so this one is only metastable.", "At the charge +1: Another spin lay close in the search, so the spin is uncertain.", "At the charge 0: Another spin lay close in the search, so the spin is uncertain.", "By the search it can also take the charge -2 and +4, at which it wasn't strained.", "In r²SCAN the dipole of the charge 0 has other axes than in HSE06, so that state has turned or taken another distortion.", "In r²SCAN the dipole of the charge -1 has other axes than in HSE06, so that state has turned or taken another distortion.", "At a biaxial strain of +1% in HSE06, the charge -1 may have changed its form, as an atom moved 0.20 Å and its energy is 17 meV lower than the stresses account for."], "host_crystal": {"space_group": "F-43m", "a_b_c_Å": {"HSE06": [5.902, 5.902, 5.902], "DD-r²SCAN": [5.892, 5.892, 5.892], "r²SCAN": [5.907, 5.907, 5.907]}, "volume_per_atom_Å3": {"HSE06": 25.7, "DD-r²SCAN": 25.57, "r²SCAN": 25.76}, "bulk_modulus_GPa": {"HSE06": 69, "DD-r²SCAN": 71, "r²SCAN": 68}, "elastic_constants_in_HSE06_GPa": {"C11": 100, "C12": 54, "C44": 47}, "band_gap_eV": {"HSE06": 1.36, "DD-r²SCAN": 1.53, "r²SCAN": 1.03}, "gap_under_pressure_meV_per_GPa": {"HSE06": 88.5, "DD-r²SCAN": 87.7, "r²SCAN": 85.5}, "dipole_to_add_per_unit_charge_for_the_conduction_band_in_HSE06_eV": [6.1, 6.1, 6.1, 0.0, 0.0, 0.0]}, "states": [{"charge": 1, "net_spin_μB": 3, "structure_in_HSE06": {"point_group_within_0.04_Å": "-43m", "in_words": "One Ga has 4 In at 2.75 Å, and lies on a site of P, which in the perfect crystal has 4 neighbours at a mean 2.56 Å. The largest moments, in μB, are 0.85 on Ga, 0.23 on In, 0.23 on In and 0.23 on In.", "nearest_atoms_Å": ["Ga 0.00 0.00 0.00", "In 1.59 -1.59 -1.59", "In -1.59 1.59 -1.59", "In -1.59 -1.59 1.59", "In 1.59 1.59 1.59"]}, "Bader_charges_and_volumes_in_HSE06": "Ga -0.14 e and 29.1 Å³; the perfect host's In +0.99 e and 21.4 Å³; the perfect host's P -0.99 e and 30.0 Å³", "elastic_dipole_eV": {"HSE06": [5.8, 5.8, 5.8, 0.0, 0.0, 0.0], "DD-r²SCAN": [5.3, 5.3, 5.3, 0.0, 0.0, 0.0], "r²SCAN": [4.9, 4.9, 4.9, 0.0, 0.0, 0.0]}, "relaxation_volume_Å3": {"HSE06": 13.4, "DD-r²SCAN": 12.0, "r²SCAN": 11.6}, "relaxation_volume_with_the_Fermi_level_at_the_conduction_band_Å3": {"HSE06": 27.6, "DD-r²SCAN": 26.1, "r²SCAN": 25.2}, "slopes_of_the_formation_energy": {"meV_per_%_of_biaxial_strain": {"(0 0 1), (0 1 0), (1 0 0)": {"HSE06": -54, "DD-r²SCAN": -49, "r²SCAN": -45}}, "meV_per_%_of_strain_under_uniaxial_stress": {"[1 1 0], [1 -1 0], [1 0 -1], [0 1 1], [0 1 -1], [1 0 1]": {"HSE06": -27, "DD-r²SCAN": -24, "r²SCAN": -22}}}}, {"charge": 0, "net_spin_μB": 2, "structure_in_HSE06": {"point_group_within_0.04_Å": "mm2", "in_words": "One Ga has 4 In at 2.59 to 2.74 Å, and lies on a site of P, which in the perfect crystal has 4 neighbours at a mean 2.56 Å. The largest moments, in μB, are 0.53 on Ga, 0.24 on In and 0.24 on In.", "nearest_atoms_Å": ["Ga 0.00 0.00 0.00", "In 1.56 -1.35 -1.56", "In -1.56 -1.35 1.57", "In -1.56 1.63 -1.56", "In 1.55 1.63 1.56"]}, "Bader_charges_and_volumes_in_HSE06": "Ga -0.18 e and 27.3 Å³", "elastic_dipole_eV": {"HSE06": [5.2, 3.4, 5.2, 0.0, -2.7, 0.0], "DD-r²SCAN": [4.9, 3.1, 4.9, 0.0, -2.8, 0.0], "r²SCAN": [2.4, 2.4, 6.4, 0.0, 0.0, 0.0]}, "relaxation_volume_Å3": {"HSE06": 10.7, "DD-r²SCAN": 9.6, "r²SCAN": 8.7}, "slopes_of_the_formation_energy": {"meV_per_%_of_biaxial_strain": {"(0 0 1)": {"HSE06": -31, "DD-r²SCAN": -26, "r²SCAN": 23}, "(0 1 0)": {"HSE06": -68, "DD-r²SCAN": -64, "r²SCAN": -62}, "(1 0 0)": {"HSE06": -31, "DD-r²SCAN": -26, "r²SCAN": -62}}, "meV_per_%_of_strain_under_uniaxial_stress": {"[1 1 0], [1 -1 0]": {"HSE06": -15, "DD-r²SCAN": -13, "r²SCAN": 11}, "[1 0 -1]": {"HSE06": -61, "DD-r²SCAN": -60, "r²SCAN": -31}, "[0 1 1], [0 1 -1]": {"HSE06": -15, "DD-r²SCAN": -13, "r²SCAN": -31}, "[1 0 1]": {"HSE06": -6, "DD-r²SCAN": -3, "r²SCAN": -31}}}}, {"charge": -1, "net_spin_μB": 1, "structure_in_HSE06": {"point_group_within_0.04_Å": "3m", "in_words": "One Ga has 3 In at 2.55 Å and 1 In at 2.72 Å, and lies on a site of P, which in the perfect crystal has 4 neighbours at a mean 2.56 Å. The largest moments, in μB, are 0.25 on Ga and 0.24 on In.", "nearest_atoms_Å": ["Ga 0.00 0.00 0.00", "In -1.41 1.41 -1.59", "In -1.41 -1.59 1.41", "In 1.60 1.40 1.40", "In 1.57 -1.57 -1.57"]}, "Bader_charges_and_volumes_in_HSE06": "Ga -0.18 e and 25.6 Å³", "elastic_dipole_eV": {"HSE06": [4.5, 4.5, 4.5, -1.9, 1.9, 1.9], "DD-r²SCAN": [4.2, 4.2, 4.2, -2.0, 2.0, 2.0], "r²SCAN": [4.8, 1.3, 4.8, 0.0, 0.0, 0.0]}, "relaxation_volume_Å3": {"HSE06": 10.4, "DD-r²SCAN": 9.4, "r²SCAN": 8.5}, "relaxation_volume_with_the_Fermi_level_at_the_conduction_band_Å3": {"HSE06": -3.8, "DD-r²SCAN": -4.7, "r²SCAN": -5.2}, "slopes_of_the_formation_energy": {"meV_per_%_of_biaxial_strain": {"(0 0 1), (1 0 0)": {"HSE06": -42, "DD-r²SCAN": -38, "r²SCAN": -8}, "(0 1 0)": {"HSE06": -42, "DD-r²SCAN": -38, "r²SCAN": -82}}, "meV_per_%_of_strain_under_uniaxial_stress": {"[1 1 0], [0 1 -1]": {"HSE06": -40, "DD-r²SCAN": -38, "r²SCAN": -4}, "[1 -1 0], [0 1 1]": {"HSE06": -2, "DD-r²SCAN": 1, "r²SCAN": -4}, "[1 0 -1]": {"HSE06": -2, "DD-r²SCAN": 1, "r²SCAN": -41}, "[1 0 1]": {"HSE06": -40, "DD-r²SCAN": -38, "r²SCAN": -41}}}}], "levels": [{"transition": "(+1/0)", "above_the_valence_band_eV": {"HSE06": 0.51, "DD-r²SCAN": 0.5, "r²SCAN": 0.27}, "growth_of_its_distance_from_the_valence_band_meV_per_GPa": {"HSE06": -17, "DD-r²SCAN": -15, "r²SCAN": -18}, "growth_of_its_distance_from_the_conduction_band_meV_per_GPa": {"HSE06": 105, "DD-r²SCAN": 103, "r²SCAN": 103}}, {"transition": "(0/-1)", "above_the_valence_band_eV": {"HSE06": 0.79, "DD-r²SCAN": 0.8, "r²SCAN": 0.56}, "growth_of_its_distance_from_the_valence_band_meV_per_GPa": {"HSE06": -2, "DD-r²SCAN": -2, "r²SCAN": -1}, "growth_of_its_distance_from_the_conduction_band_meV_per_GPa": {"HSE06": 91, "DD-r²SCAN": 89, "r²SCAN": 87}}], "agreement_of_the_methods": "Each of the defect's volumes and slopes has 3 methods. Of the 22 that aren't close to zero, they differ on the sign of 3 (the biaxial slope for the charge 0 on (0 0 1), the uniaxial slope for the charge 0 on [1 1 0] and the uniaxial slope for the charge -1 on [1 0 -1]), and their range is a median 23% of the largest size. They agree on the order of the charges' volumes.", "series_in_HSE06": {"hydrostatic_pressure": {"volume_change_%": [-1.5, 0.0, 1.5], "pressure_GPa": [1.08, 0.0, -1.0], "band_gap_eV": [1.456, 1.364, 1.272], "charge_+1": {"change_in_formation_energy_meV": [86, 0, -86], "the_same_at_the_conduction_band_meV": [178, 0, -179], "mean_distance_from_Ga_to_its_4_nearest_In_Å": [2.731, 2.751, 2.772]}, "charge_0": {"change_in_formation_energy_meV": [69, 0, -70], "mean_distance_from_Ga_to_its_4_nearest_In_Å": [2.647, 2.664, 2.681]}, "charge_-1": {"change_in_formation_energy_meV": [66, 0, -69], "mean_distance_from_Ga_to_its_4_nearest_In_Å": [2.576, 2.591, 2.605]}, "(+1/0)_above_the_valence_band_eV": [0.497, 0.515, 0.531], "(0/-1)_above_the_valence_band_eV": [0.788, 0.79, 0.792]}, "biaxial_strain_on_(0 0 1)_unless_another_is_named": {"strain_%": [-2.0, -1.0, 0.0, 1.0, 2.0], "stress_GPa": [-2.05, -0.99, 0.0, 0.94, 1.82], "volume_change_per_unit_strain": 0.93, "band_gap_eV": [1.398, 1.384, 1.364, 1.24, 1.119], "rise_of_the_valence_top_beyond_its_mean_slope_meV": [75, 36, 0, 66, 127], "what_spin–orbit_coupling_would_add_to_that_rise_meV": [-3, -2, 0, -21, -28], "charge_+1": {"change_in_formation_energy_meV": [165, 85, 0, 8, 4], "the_same_at_the_conduction_band_meV": [198, 105, 0, -116, -241], "mean_distance_from_Ga_to_its_4_nearest_In_Å": [2.728, 2.739, 2.751, 2.764, 2.778]}, "charge_0": {"plane": ["(0 0 1)", "(0 0 1)", null, "(0 1 0)", "(0 1 0)"], "change_in_formation_energy_meV": [-52, -14, 0, -69, -142], "mean_distance_from_Ga_to_its_4_nearest_In_Å": [2.63, 2.641, 2.664, 2.674, 2.685]}, "charge_-1": {"change_in_formation_energy_meV": [-72, -29, 0, -148, -298], "mean_distance_from_Ga_to_its_4_nearest_In_Å": [2.568, 2.576, 2.591, 2.587, 2.596]}, "(+1/0)_above_the_valence_band_eV": [0.298, 0.416, 0.515, 0.437, 0.368], "(0/-1)_above_the_valence_band_eV": [0.77, 0.775, 0.79, 0.711, 0.634]}, "uniaxial_stress_along_[1 1 0]_unless_another_is_named": {"strain_%": [-1.0, 0.0, 1.0], "stress_GPa": [-0.97, 0.0, 0.94], "volume_change_per_unit_strain": 0.46, "band_gap_eV": [1.339, 1.364, 1.302], "rise_of_the_valence_top_beyond_its_mean_slope_meV": [51, 0, 32], "what_spin–orbit_coupling_would_add_to_that_rise_meV": [-18, 0, -8], "charge_+1": {"change_in_formation_energy_meV": [76, 0, 4], "the_same_at_the_conduction_band_meV": [51, 0, -58], "mean_distance_from_Ga_to_its_4_nearest_In_Å": [2.745, 2.751, 2.757]}, "charge_0": {"direction": ["[1 0 1]", null, "[1 0 -1]"], "change_in_formation_energy_meV": [3, 0, -60], "mean_distance_from_Ga_to_its_4_nearest_In_Å": [2.658, 2.664, 2.668]}, "charge_-1": {"direction": ["[1 -1 0]", null, "[1 1 0]"], "change_in_formation_energy_meV": [-83, 0, -72], "mean_distance_from_Ga_to_its_4_nearest_In_Å": [2.58, 2.591, 2.595]}, "(+1/0)_above_the_valence_band_eV": [0.442, 0.515, 0.451], "(0/-1)_above_the_valence_band_eV": [0.704, 0.79, 0.778]}}, "run_times": ["r²SCAN relaxation and search for lower states of the perfect supercell, in the DFT code (256 atoms): 167 s on 32 vCPUs (AMD EPYC).", "r²SCAN relaxation, in the DFT code, 3 runs (256 atoms): 236 to 1,177 s each on 32 vCPUs (AMD EPYC 9755).", "HSE06 relaxation and search for lower states of the perfect supercell, in the DFT code (256 atoms): 72 s on one H200.", "HSE06 relaxation, in the DFT code, 4 runs (256 atoms): 26 to 88 s each on one H100.", "HSE06 relaxation and search for lower states, in the DFT code, 5 runs (256 atoms): 68 to 182 s each on one H100.", "HSE06 relaxations and searches for lower states under strain of the perfect supercell, in the DFT code, 6 runs (256 atoms): 112 to 225 s each on one H200.", "HSE06 relaxations and searches for lower states under strain, in the DFT code, 3 runs (256 atoms): 485 to 681 s each on one H100.", "r²SCAN relaxation, in the DFT code (256 atoms): 247 s on 16 vCPUs (Intel Xeon 6975P-C).", "HSE06 relaxations and searches for lower states under strain of the perfect supercell, in the DFT code (256 atoms): 220 s on one H100.", "DD-r²SCAN relaxation and search for lower states of the perfect supercell, in the DFT code (256 atoms): 83 s on one H200.", "DD-r²SCAN relaxation and search for lower states, in the DFT code, 3 runs (256 atoms): 90 to 127 s each on one H100.", "r²SCAN relaxation and search for lower states, in the DFT code, 3 runs (256 atoms): 461 to 2,183 s each on 32 vCPUs (AMD EPYC 9755, Intel Xeon 6975P-C)."]}